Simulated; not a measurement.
{"material": "Pm-3m NbRh₃(100) on Pbca PdS₂(001)", "family": "metals on semiconductors and insulators", "design": {"substrate": "PdS2", "film": "NbRh3", "fit": 1}, "method": "One abrupt interface between two stoichiometric slabs in vacuum, at 0 K, with the film strained to the substrate. Indices are on the axes of each space group's standard setting. Each crystal was relaxed beforehand in r²SCAN+rVV10 in VASP. The learned potential PET-MAD ranked its faces and endings, and with D3 chose the arrangement, and but for magnetic metals and some other magnets set the film's thinning and inner displacements and each slab's far face, which DFT holds as they are. r²SCAN+rVV10 in our DFT code (PAW, 480 eV, dipole correction) relaxed up to 6 Å on each side of the interface, and the same atoms of each slab alone, for up to three pairs of endings. The values are those of the pair with the highest work of separation less the cost of its two cuts, which is the potential's less what the bare slabs gain in DFT. Band edges are those of the unstrained bulk crystals in HSE06, plus any spin–orbit shift from r²SCAN in VASP, lined up by the atoms' potentials in each slab's middle, and followed to the interface along any field there.", "check_against_measurements": {"summary": "The barriers were compared with published measurements on 249 pairs, whatever face was measured and with a pair's two barriers related by its measured gap, and were 0.45 eV off for electrons and 0.53 for holes (root mean square), with the largest misses on wide gaps. Their differences between two substrates under one metal beat predicting none, though for electrons only narrowly without the gaps of over 5 eV, but those between two metals on one substrate didn't: they were 0.44 eV off against 0.38, though 70% of those measured at 0.2 eV or more had the right sign. The works were compared with those of 62 pairs, mostly from liquid drops on ceramics or glass and then raised by 28% (the median by which the solid metals' calculated surface energies exceed their liquids' measured surface tensions), and were 0.76 J/m² too high on average, most of all on nitrides, SiC and diamond, and their differences were worse than predicting none (1.04 against 0.54 J/m²). The dipole is unchecked. Where two metals' barriers were calculated to differ by 0.65 eV or more, the measured difference was typically a third of that, so a ranking of metals is the calculation's, and may not hold in real contacts. The 25 electron barriers that were calculated at 0.6 eV or less, with 1.5 eV or more for holes, were 0.5 eV too low on average. About a fifth of the library was added after this comparison: most of its magnets, ordered alloys and semimetals, every crystal of over 24 atoms, and those with Pr, Nd or a noble gas. Eleven electron barriers with those metals, seven of them Cr's, were then 0.77 eV off, or 0.43 without Cr on BN, which was 2.2 eV too low. Three more were stopped unfinished.", "properties": {"electron barrier": {"bar": "missed, with an error in a change of substrate of 0.63 eV, against a bar of 0.40 and 1.31 for predicting no change", "least_change_taken_as_resolved": "0.65 eV"}, "hole barrier": {"bar": "missed, with an error in a change of substrate of 0.80 eV, against a bar of 0.40 and 1.71 for predicting no change", "least_change_taken_as_resolved": "0.8 eV"}}, "failed": {"a barrier's change between two metals on one substrate": "an error of 0.44 eV, against a bar of 0.40 and 0.38 for predicting no change", "work of separation": "an error in a change of 1.04 J/m², against a bar of 0.45 and 0.54 for predicting no change"}}, "known_limit": "Against measurements of liquid metals on crystals with a gap, this method's works of separation did worse than predicting no change. They are those of ideal, clean faces, and can be many times the measured ones, above all on diamond, SiC and nitrides.", "warnings": ["Nothing tests how far the two crystals would react in time, or whether this interface could be grown. Other faces, endings or oxygen contents can give very different values."], "caution": "Some of these results are doubtful; see the notes after them.", "substrate": {"formula": "PdS2", "space_group": "Pbca", "lattice_lengths_A": [5.48, 5.559, 7.543], "face": "(001)", "cells_in_the_ending": 1, "outer_planes_before_relaxing": "S₂, Pd₂ at 0.6 Å, S₂ at 1.2 Å", "on_the_relaxed_bare_face": "each element's outermost atom lies at a depth of 0.0 Å for S and 0.7 Å for Pd", "hse06_gap_eV": 0.91, "r2scan_rvv10_gap_without_spin_orbit_coupling_eV": 0.12, "spin_orbit_coupling_included": true, "bare_ionisation_energy_eV": 5.36, "bare_electron_affinity_eV": 4.45}, "film": {"formula": "NbRh3", "space_group": "Pm-3m", "lattice_lengths_A": [3.86, 3.86, 3.86], "face": "(100)", "cells_in_the_ending": 1, "outer_planes_before_relaxing": "NbRh, Rh₂ at 1.9 Å", "on_the_relaxed_bare_face": "each element's outermost atom lies at a depth of 0.0 Å for Rh and 0.1 Å for Nb", "note": "The lattice lengths are the unstrained crystal's, and the bare levels the strained film's.", "bare_work_function_eV": 4.86}, "fit": "2 cells of NbRh₃(100) on 1 of PdS₂(001), with [01-1] along [100], in 30.5 Å² and 60 atoms; the film is strained by +1.8% and +0.4% in the plane and −1.0% along its normal", "values": {"electron_barrier_eV": 0.5, "hole_barrier_eV": 0.41, "work_of_separation_J_per_m2": 2.45, "shortest_distance_across_A": 2.36, "interface_dipole_eV": -0.09}, "standard_errors": {"electron_barrier_eV": 0.2, "hole_barrier_eV": 0.2, "interface_dipole_eV": 0.2}, "definitions": {"electron_barrier_eV": "The substrate's conduction edge less the Fermi level.", "hole_barrier_eV": "The Fermi level less the substrate's valence edge.", "work_of_separation_J_per_m2": "The energy to part the interface into two relaxed slabs, with the film still strained.", "shortest_distance_across_A": "The shortest distance between an atom of the substrate and one of the film.", "interface_dipole_eV": "How far joining raises the film's levels against the substrate's, from where a common vacuum level puts them.", "standard_errors": "Rough allowances for tied endings, a field in a slab, charge in r²SCAN's bands or a semimetal's gap on the k-mesh. They aren't statistical, and leave out the method's own error."}, "search": ["the learned potential PET-MAD, with D3's dispersion, relaxed 32 placings of 2 pairs of endings, and has a work of separation of 2.47 J/m² for this one", "PdS₂ ends, before relaxing and in one cell of its face, in S₂, Pd₂ at 0.6 Å, S₂ at 1.2 Å", "NbRh₃ ends, before relaxing and in one cell of its face, in NbRh, Rh₂ at 1.9 Å"], "other_endings": ["in the same DFT with NbRh₃ ending in Rh₂, NbRh at 1.9 Å, which ranks 0.13 J/m² behind: electron barrier 0.45 eV, hole barrier 0.46 eV, dipole −0.24 eV and work of separation 2.31 J/m², with a bare work function of 4.66 eV for NbRh₃ and Rh–S nearest across (its joined cell's furthest atom, of S, moved 0.71 Å; less sure, for charge in r²SCAN's own bands)"], "bonding": "shortest distance across 2.36 Å (Rh–S, the film's atom first); contacts within 1.17 times their covalent radii and 0.7 Å of both atoms' shortest: Rh–S 9.8 per nm² at 2.36–2.54 Å, Nb–S 9.8 per nm² at 2.45–2.57 Å, Rh–Pd 6.6 per nm² at 2.77 Å, Nb–Pd 3.3 per nm² at 3.23 Å", "structure": {"cell_A": [[5.48, 0.0, 0.0], [0.0, 5.559, 0.0], [0.0, 0.0, 44.8]], "symbols": "S S Pd Pd S S S S Pd Pd S S S S Pd Pd S S S S Pd Pd S S S S Pd Pd S S S S Pd Pd S S Rh Rh Nb Rh Rh Rh Nb Rh Rh Rh Nb Rh Rh Rh Nb Rh Rh Rh Nb Rh Rh Rh Nb Rh", "substrate_atoms": 36, "positions_from_the_learned_potential_A": [[4.91, 4.93, 6.72], [3.31, 2.15, 6.72], [2.75, 5.54, 7.36], [5.47, 2.76, 7.37], [0.58, 0.6, 7.95], [2.16, 3.38, 7.95], [3.32, 0.61, 10.46], [4.9, 3.39, 10.46], [0.0, 0.0, 11.07], [2.74, 2.78, 11.07], [2.17, 4.95, 11.68], [0.57, 2.17, 11.68], [4.91, 4.95, 14.22], [3.31, 2.17, 14.22], [2.74, 0.0, 14.84], [0.0, 2.78, 14.84], [0.57, 0.61, 15.46], [2.17, 3.39, 15.46], [3.31, 0.61, 17.99], [4.91, 3.39, 17.99], [0.0, 0.0, 18.61], [2.74, 2.78, 18.61], [2.17, 4.95, 19.23], [0.57, 2.17, 19.23], [4.91, 4.95, 21.76], [3.31, 2.17, 21.76], [2.74, 5.56, 22.37], [5.47, 2.78, 22.41], [0.58, 0.6, 23.0], [2.17, 3.38, 23.0], [3.6, 0.27, 25.4], [5.04, 3.13, 25.08], [0.15, 5.09, 26.16], [3.14, 2.35, 26.17], [2.34, 4.49, 26.7], [1.02, 1.67, 27.25], [1.11, 1.81, 38.08], [3.86, 1.81, 38.08], [5.22, 3.2, 36.36], [5.22, 0.42, 36.31], [1.11, 1.81, 34.39], [3.85, 1.81, 34.39], [5.23, 3.19, 32.55], [5.23, 0.42, 32.49], [1.11, 1.82, 30.57], [3.87, 1.83, 30.59], [5.15, 3.27, 28.68], [5.19, 0.4, 28.75], [3.85, 4.59, 38.08], [1.12, 4.59, 38.08], [2.48, 0.42, 36.36], [2.48, 3.2, 36.31], [3.85, 4.59, 34.39], [1.11, 4.59, 34.39], [2.48, 0.43, 32.54], [2.48, 3.2, 32.49], [3.86, 4.58, 30.63], [1.11, 4.59, 30.57], [2.58, 0.37, 28.76], [2.47, 3.21, 28.74]], "relaxed_positions_A": [[4.91, 4.93, 6.72], [3.31, 2.15, 6.72], [2.75, 5.54, 7.36], [5.47, 2.76, 7.37], [0.58, 0.6, 7.95], [2.16, 3.38, 7.95], [3.32, 0.61, 10.46], [4.9, 3.39, 10.46], [0.0, 0.0, 11.07], [2.74, 2.78, 11.07], [2.17, 4.95, 11.68], [0.57, 2.17, 11.68], [4.91, 4.95, 14.22], [3.31, 2.17, 14.22], [2.74, 0.0, 14.84], [0.0, 2.78, 14.84], [0.57, 0.61, 15.46], [2.17, 3.39, 15.46], [3.31, 0.61, 17.99], [4.91, 3.39, 17.99], [0.0, 0.0, 18.61], [2.74, 2.78, 18.61], [2.17, 4.95, 19.23], [0.57, 2.17, 19.23], [4.91, 4.95, 21.76], [3.31, 2.17, 21.76], [2.75, 5.56, 22.41], [5.47, 2.78, 22.41], [0.59, 0.6, 23.0], [2.16, 3.38, 23.0], [3.55, 0.45, 25.27], [4.91, 3.24, 25.08], [0.02, 5.2, 26.14], [3.03, 2.47, 26.17], [2.18, 4.55, 26.8], [0.91, 1.72, 27.24], [1.03, 1.83, 38.12], [3.77, 1.83, 38.12], [5.14, 3.22, 36.4], [5.14, 0.44, 36.35], [1.03, 1.83, 34.43], [3.77, 1.83, 34.43], [5.14, 3.22, 32.57], [5.14, 0.44, 32.52], [1.02, 1.84, 30.61], [3.78, 1.86, 30.62], [5.06, 3.29, 28.71], [5.13, 0.45, 28.77], [3.77, 4.61, 38.12], [1.03, 4.61, 38.12], [2.4, 0.44, 36.4], [2.4, 3.22, 36.35], [3.77, 4.61, 34.43], [1.03, 4.61, 34.43], [2.39, 0.44, 32.56], [2.4, 3.22, 32.53], [3.76, 4.6, 30.63], [1.01, 4.59, 30.59], [2.5, 0.41, 28.77], [2.33, 3.2, 28.75]], "largest_force_eV_per_A": 0.023}, "notes_on_the_results": {"warnings": ["The Fermi level has reached r²SCAN's own valence band, whose carriers hold it back, so the barriers are less sure. The edges are read just behind the relaxed atoms."]}, "run_times": ["structure search with the learned potential PET-MAD and D3 (60 atoms): 134 s on 16 vCPUs (AMD EPYC).", "r²SCAN+rVV10 potentials and edges of a bulk crystal in our DFT code (12 atoms): 5 s on 16 vCPUs (AMD EPYC).", "HSE06 band edges of a bulk crystal in our DFT code (12 atoms): 8 s on 16 vCPUs (AMD EPYC).", "r²SCAN+rVV10 relaxation of a slab in our DFT code, 5 runs (24 to 60 atoms): 41 to 408 s each on 16 vCPUs (AMD EPYC, Intel Xeon).", "r²SCAN+rVV10 single point of a slab in our DFT code, 5 runs (24 to 60 atoms): 27 to 217 s each on 16 vCPUs (AMD EPYC, Intel Xeon)."]}